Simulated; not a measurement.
{"formula": "Mg3MnSe4", "space_group": "Pmn2_1", "property": "magnetic ground state among collinear orders", "method": {"name": "r²SCAN+rVV10", "program": "dft", "known_error": "On insulators without a U in our tests, it told rightly whether a magnet has a net moment or is an antiferromagnet in 124 of 135, missed measured ordered moments by 0.4 μB on average, and gave an order to 9 of 22 that really have none. Its competing phases and elements may have used one too. Put on one zero, their energies agreed within 0.13 meV per atom in nine of ten, but about one magnetic run in fifty ended in another state."}, "notes": ["The moments are spins alone, and a site's is that within a sphere whose radius is about 0.4 of its atom's shortest bond.", "Without a U, the gap in r²SCAN+rVV10 of a compound with moments on an open d shell can be several times too narrow."], "caution": "Some of these results are doubtful; see the notes after them.", "values": {"magnetic_order": "antiferromagnetic", "kind_of_order_is_decided_in_this_method": true, "net_moment_μB_per_formula_unit": 0.0, "site_moments_μB": {"Mn": [4.32, -4.32]}, "list_of_orders": [{"order": "the ground state's order (spins opposed in half of the Mn–Mn pairs at 5.91 Å, all at 6.78 Å, half at 7.24 Å and none at 7.26 Å)", "energy_meV_per_magnetic_atom": -1.8}, {"order": "spins opposed in half of the Mn–Mn pairs at 5.91 Å, none at 6.78 Å, half at 7.24 Å and none at 7.26 Å", "energy_meV_per_magnetic_atom": -1.0}, {"order": "spins opposed in half of the Mn–Mn pairs at 5.91 Å, none at 6.78 Å, half at 7.24 Å and all at 7.26 Å", "energy_meV_per_magnetic_atom": -1.0}, {"order": "spins opposed in half of the Mn–Mn pairs at 5.91 Å, all at 6.78 Å, half at 7.24 Å and all at 7.26 Å", "energy_meV_per_magnetic_atom": -0.8}, {"order": "parallel spins", "energy_meV_per_magnetic_atom": 0}, {"order": "spins opposed in all of the Mn–Mn pairs at 5.91 Å, none at 6.78 Å, all at 7.24 Å and none at 7.26 Å", "energy_meV_per_magnetic_atom": 0.1}]}, "structure": {"cell": {"a": 8.386, "b": 7.261, "c": 6.782}, "sites": [["Mg", "2a", 0, 0.1652, 0], ["Mg", "4b", 0.2504, 0.6671, -0.0004], ["Mn", "2a", 0, 0.8327, 0.4993], ["Se", "2a", 0, 0.1633, 0.6207], ["Se", "2a", 0, 0.8322, 0.1249], ["Se", "4b", 0.2483, 0.6678, 0.6204]], "relaxed_in": "r²SCAN+rVV10", "starting_structure": "a guess, made by putting other elements into another crystal's structure, and relaxing or resizing it with learned potentials"}, "ground_state": {"method": "r²SCAN+rVV10", "program": "dft", "energy_above_hull_meV_per_atom": 29}, "notes_on_the_results": {"notes": ["By their coarse meshes of k-points, the list's energies can be several meV off.", "Spins are opposed in half of the Mn–Mn pairs at 5.91 Å and in all at 6.78 Å. The spins form alternating (101) layers, 5.3 Å apart.", "This is the lowest state found from eight collinear starts. The list's distances and energies, per Mn, are from rougher runs with fewer k-points, on the structure relaxed from parallel spins. With the full k-points, and relaxed only where that promised a gain, this state lies 1.8 meV per Mn below parallel spins. Relaxing this order promised next to no gain, so its structure is the one to which the parallel start relaxed. The list leaves out further states, from −0.1 up."]}}